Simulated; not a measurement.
{"film": "amorphous In–Ga–Zn oxide (In:Ga:Zn = 1:4:1)", "defect": "one added F", "series": "Added F atoms in amorphous In–Ga–Zn oxide (In:Ga:Zn = 1:4:1), from site to site", "method": "Plane-wave PAW DFT in our DFT code, at the one k-point (¼, ¼, ¼) and at the film's own fixed lattice. r²SCAN found the structures, with the middle of a smooth cutoff at 330 eV in the searches and then at 540 eV. HSE06, DD-PBE0 and HISS are single points at those structures, at 510 eV. DD-PBE0 has 1/ε∞ = 0.294 of exact exchange, by the film's calculated ε∞, and HISS is a double range-separated hybrid. An even number of electrons was relaxed without spin, and then tested for a lower magnetic state in r²SCAN, but not in the hybrids. \"HSE06, relaxed\" is no single point, but has each structure converged again in HSE06. At each charge DFT relaxed starting structures about the site. Where a first round of those gave a form of the wanted sort, with an even number of electrons, a learned potential proposed more. The lowest form of that sort was taken, which needn't be the lowest in the cell. Where hops were searched, it then settled, step by step, into any lower minimum that it reaches with its charge kept, either over less than 0.2 eV or, if that minimum is no hop away, by a way no higher than its lowest hop. The film wasn't annealed about it. Only the ion F⁻ was searched, between the film's atoms or in the place of an O that it pushes out. The first starts lay within about 3.5 Å of the chosen O, and were followed wherever they relaxed to. A hop moves the defect by over 1.5 Å, or changes which anions are bonded to each other. It keeps its charge all the way, and in r²SCAN has a barrier back of at least 0.15 eV. Ways on which the charge leaves for a band weren't aimed at, and don't count. A move of under 2.5 Å counts only if the ion both loses a metal and gains one. Changing places with an O was hardly searched. A hop may only cross the void that it's in, and leaving that can take several times as much, so the lowest doesn't show how mobile it is. A hop's barrier is r²SCAN's highest saddle over the start, with no zero-point energy or correction for images. Where it has several, those within 0.1 eV of that one were tested too, and some lower ones, as where its prefactor is large. Its rate adds the waiting time over any of them that lengthens the wait by a quarter or more in some method. An untested one may still be the slowest. A rate is along that one way, and counts no time in any minimum but the start. A hop's end may fall further. A single hop may be undone, so these aren't the activation energies of diffusion. Climbing-image nudged elastic bands (NEBs) ran towards the likeliest neighbouring minima. A saddle was sought at each hump, and any that converged was relaxed down both sides, until saddles, or NEBs with no hump, joined the two ends, or a few rounds had run. The lowest hops found are given, with each sort of end in turn. Rates are from harmonic transition-state theory with quantum modes and no thermal expansion, times Skodje and Truhlar's tunnelling factor for a parabolic barrier. A prefactor is one saddle's rate divided by exp(−barrier/kT), so it includes the zero-point energy, which the barrier leaves out. Every method's rate has r²SCAN's prefactor, in which any other mode within 15 cm⁻¹ of zero counts as 15. The modes are the whole cell's, at the lower cutoff. Structures and charges are r²SCAN's. A way that was still unjoined after a few rounds of NEBs was dropped, unless those put it under every joined hop, in which case more were run. In, Ga and Zn count as bonded to O, F or N within 2.65, 2.35 and 2.5 Å, and to Cl within 0.35 more. Two anions are bonded within 2.1 Å, or 2.3 with Cl. A metal's count of O leaves out an added O₂. Its bond to O is broken or made if it passes that length by 0.15 Å on both sides.", "film's_making": "The film is modelled by 8 cubic, periodic and stoichiometric cells of 174 atoms, with no surface and no hydrogen of their own. A learned potential cooled each from a melt, at 10 K/ps from 1,900 to 700 K, at no pressure. r²SCAN relaxed the cells to zero pressure, though a cube keeps a shear stress of about 1 GPa, and aged them: it put a vacancy (neutral, and +2) or a proton at each O, or a hydride beside each metal atom, relaxed, undid that and relaxed again, and kept any form that was over 0.04 eV lower with no O–O or metal–metal bond. A wider search can still find lower ones. A sputtered or ALD film isn't made so, and its structure may differ.", "known_errors": "At 14 sites of seven such defects in two compositions, r²SCAN's search was repeated with about twice the starts and paths. Two, of F and Cl in an O's place, found lower starts and hadn't ended. Of the others' 14 lowest barriers, eight stayed within 0.05 eV, and six fell, by 3 to 23%, so a lower hop is often missed. Converged again in cells four times as large, in r²SCAN at the lower cutoff, 13 barriers moved by 0.06 eV (root mean square; 4% of their mean), and one of them by about 20%. Another, which moves 26 atoms, didn't converge there. At the same structures, 94 r²SCAN barriers, none of them O₂'s, differed in VASP by 0.05 eV (root mean square; 4% of their mean), and the oxide ion's by 9%. Against the RPA at the same structures, 131 barriers of F, Cl, N₂ and the oxide ion differed by 8% in r²SCAN, 4% in HSE06, 5% in DD-PBE0 and 14% in HISS (root mean squares, over their mean of 1.3 eV). These defects' prefactors weren't tested, and nor was the harmonic approximation.", "lab_check": "We know of no measured barrier or rate that is surely this defect's, so these values are unchecked.", "cell": {"atoms": "In12 Ga48 Zn12 O102", "side_Å": 12.82, "film's_density_g/cm³": 5.53}, "site": "cell 2, site 112, an O that was chosen at random, apart from its cell's others", "charges": [{"charge": "−1", "start": {"it_is": "a fluoride ion", "its_anions": [{"atom": "F", "its_metals_(and_how_many_O_each_has)": "Ga at 1.91 Å (4 O), Ga at 2.09 Å (5 O)", "Bader_charge_e": -0.8}]}, "search": "21 relaxations at neighbouring places, 29 NEBs and 14 saddles, some of which may be the same", "hops": [{"hop": "F moves to another place", "its_move_Å": 3.69, "its_metals": {"kept": "Ga", "lost": "Ga", "gained": "In2"}, "saddles_on_the_way": 2, "film's_change": {"furthest_move": "F by 3.69 Å", "move_over_0.5_Å": "1 F, 7 O, 1 Ga and 1 Zn", "bonds_broken": "4 In–O, 1 Ga–O and 1 Zn–O", "bonds_made": "3 In–O and 3 Ga–O"}, "saddle": {"its_unstable_mode_moves_most": "F", "its_anions": [{"atom": "F", "its_metals_(and_how_many_O_each_has)": "Ga at 1.84 Å (4 O), In at 2.13 Å (5 O), Zn at 2.27 Å (4 O)", "Bader_charge_e": -0.8}], "atoms_within_3.5_Å_of_the_moving_F_xyz": "F 0.00 0.00 0.00; Ga 0.20 0.84 -1.63; In 0.80 -1.31 1.49; Zn -0.99 1.54 1.34; O -0.89 2.16 -0.63; O -0.76 -0.14 2.31; O 1.67 -0.39 -1.77; O 0.16 -2.67 0.03; O -0.98 0.23 -2.83; O 2.15 0.15 2.14; In 1.00 -2.54 -1.85; O 1.30 2.32 -2.18; In 3.09 1.35 -0.77", "imaginary_wavenumber_cm⁻¹": 113}, "end": {"it_is": "a fluoride ion", "its_anions": [{"atom": "F", "its_metals_(and_how_many_O_each_has)": "Ga at 1.97 Å (4 O), In at 2.19 Å (5 O), In at 2.31 Å (5 O)", "Bader_charge_e": -0.79}]}, "end_over_the_start_eV": {"r²SCAN": 0.6, "HSE06": 0.65, "DD-PBE0": 0.68, "HISS": 0.76, "HSE06, relaxed": 0.65}, "barrier_eV": {"r²SCAN": 1.52, "HSE06": 1.59, "DD-PBE0": 1.64, "HISS": 1.81, "HSE06, relaxed": 1.59}, "barrier's_range_across_methods": {"eV": 0.29, "percent_of_their_mean": 18}, "zero-point_change_eV": -0.01, "rates": {"100 °C": {"prefactor_THz": 0.96, "log10_of_the_rate_per_second": {"r²SCAN": -8.5, "HSE06": -9.5, "DD-PBE0": -10.2, "HISS": -12.4, "HSE06, relaxed": -9.4}, "range_in_decades": 3.9}, "250 °C": {"prefactor_THz": 0.9, "log10_of_the_rate_per_second": {"r²SCAN": -2.7, "HSE06": -3.4, "DD-PBE0": -3.9, "HISS": -5.5, "HSE06, relaxed": -3.3}, "range_in_decades": 2.8}, "400 °C": {"prefactor_THz": 0.88, "log10_of_the_rate_per_second": {"r²SCAN": 0.6, "HSE06": 0.0, "DD-PBE0": -0.3, "HISS": -1.6, "HSE06, relaxed": 0.1}, "range_in_decades": 2.2}}}, {"hop": "F moves to another place", "its_move_Å": 4.07, "its_metals": {"kept": "Ga", "lost": "Ga", "gained": "InGa"}, "saddles_on_the_way": 2, "film's_change": {"furthest_move": "F by 4.07 Å", "move_over_0.5_Å": "1 F, 1 Ga and 5 O", "bonds_broken": "2 In–O and 2 Ga–O", "bonds_made": "1 In–O and 2 Ga–O"}, "saddle": {"its_unstable_mode_moves_most": "F", "its_anions": [{"atom": "F", "its_metals_(and_how_many_O_each_has)": "Ga at 1.98 Å (4 O), In at 2.14 Å (5 O), Ga at 2.16 Å (4 O)", "Bader_charge_e": -0.81}], "atoms_within_3.5_Å_of_the_moving_F_xyz": "F 0.00 0.00 0.00; Ga 0.04 1.97 0.25; In 0.91 -1.94 -0.09; Ga -1.47 -0.17 -1.57; O -1.22 1.65 -1.08; O 1.31 1.48 1.46; O -1.02 -1.99 -1.06; O 0.28 -1.73 1.87; O 1.75 -0.93 -1.80; In 0.95 -0.03 2.96; Ga 2.50 0.80 -1.89; O -0.82 -0.45 -3.34", "imaginary_wavenumber_cm⁻¹": 105}, "end": {"it_is": "a fluoride ion", "its_anions": [{"atom": "F", "its_metals_(and_how_many_O_each_has)": "Ga at 1.94 Å (4 O), Ga at 2.18 Å (4 O), In at 2.22 Å (5 O)", "Bader_charge_e": -0.81}]}, "end_over_the_start_eV": {"r²SCAN": 0.47, "HSE06": 0.44, "DD-PBE0": 0.44, "HISS": 0.45, "HSE06, relaxed": 0.44}, "barrier_eV": {"r²SCAN": 1.58, "HSE06": 1.57, "DD-PBE0": 1.58, "HISS": 1.62, "HSE06, relaxed": 1.57}, "barrier's_range_across_methods": {"eV": 0.06, "percent_of_their_mean": 4}, "zero-point_change_eV": 0.02, "rates": {"100 °C": {"prefactor_THz": 0.38, "log10_of_the_rate_per_second": {"r²SCAN": -9.7, "HSE06": -9.6, "DD-PBE0": -9.7, "HISS": -10.4, "HSE06, relaxed": -9.6}, "range_in_decades": 0.8}, "250 °C": {"prefactor_THz": 0.41, "log10_of_the_rate_per_second": {"r²SCAN": -3.6, "HSE06": -3.5, "DD-PBE0": -3.6, "HISS": -4.0, "HSE06, relaxed": -3.5}, "range_in_decades": 0.6}, "400 °C": {"prefactor_THz": 0.43, "log10_of_the_rate_per_second": {"r²SCAN": -0.2, "HSE06": -0.1, "DD-PBE0": -0.2, "HISS": -0.5, "HSE06, relaxed": -0.1}, "range_in_decades": 0.4}}}], "barriers_of_the_other_hops_that_were_found,_in_r²SCAN_at_the_lower_cutoff_eV": [1.71, 2.4, 2.42, 2.92]}], "note_on_the_runs": "A run of rough relaxations has up to four, with the time of all and the steps of the longest.", "run_times": ["rough r²SCAN relaxations of a search, in our DFT code, 6 runs (175 atoms): 404 to 2,510 s each on 4 vCPUs (AMD EPYC, Intel Xeon).", "rough r²SCAN bands, with their saddles and descents, in our DFT code, 29 runs (175 atoms): 502 to 6,768 s each on 4 vCPUs (AMD EPYC, AMD EPYC 9755, Intel Xeon).", "r²SCAN saddle search and single point, in our DFT code, 2 runs (175 atoms): 221 to 266 s each on 8 vCPUs (AMD EPYC).", "single points in HSE06, DD-PBE0, HISS, with the search for lower states, in our DFT code, 4 runs (175 atoms): 39 to 56 s each on one H100.", "HSE06 saddle search and single point, in our DFT code, 2 runs (175 atoms): 31 to 32 s each on one H100.", "r²SCAN relaxation and single point, in our DFT code, 2 runs (175 atoms): 170 to 277 s each on 8 vCPUs (AMD EPYC, AMD EPYC 9755).", "HSE06 relaxation and single point, in our DFT code, 2 runs (175 atoms): 22 to 26 s each on one H100.", "the whole cell's rough r²SCAN force constants, by finite differences, in our DFT code, 3 runs (175 atoms): 213 to 225 s each on one H100."]}